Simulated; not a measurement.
{"formula": "Ga2SiO4F2", "space_group": "Pnma", "property": "infrared spectrum", "method": {"name": "r²SCAN, from the harmonic vibrations at Γ and the Born charges", "program": "dft", "known_error": "In our tests of r²SCAN on 200 measured infrared and Raman lines of 41 crystals, half of the frequencies were within 1.6% and nine in ten within 7%, soft ones worst, but no intensity was compared with a measurement."}, "notes": ["By symmetry, the optical modes are 15Ag + 12B1g + 15B2g + 12B3g, seen in Raman spectra alone; 14B1u + 11B2u + 14B3u, seen in infrared spectra alone; and 12Au, seen in neither.", "Only a few kinds of bond are examined in naming a mode's motion, so it may also stretch others.", "The lines are at their harmonic, transverse frequencies. Stability away from Γ wasn't calculated. Intensities are areas, averaged over directions and for a mole of the formula as it's written. A relative one has the largest as 100, and is null where symmetry forbids the line. Brackets give the direction of the field that is absorbed. Only the main shares of the kinetic energy are given.", "The remaining notes are on the crystal's structure and ground state.", "The gap in r²SCAN is typically 20 to 30% too narrow, by our tests."], "caution": "Some of these results are doubtful; see the notes after them.", "structure": {"cell": {"a": 9.043, "b": 8.64, "c": 4.748}, "sites": [["Ga", "8d", 0.1287, 0.0843, 0.0992], ["Si", "4c", 0.4388, 0.25, 0.8965], ["O", "4c", 0.0269, 0.25, 0.3008], ["O", "4c", 0.2593, 0.25, 0.9556], ["O", "8d", 0.0111, 0.5954, 0.2172], ["F", "8d", 0.2483, 0.5648, 0.918]], "relaxed_in": "r²SCAN", "starting_structure": "a guess, made by putting other elements into another crystal's structure, and relaxing or resizing it with learned potentials"}, "values": {"infrared_active_lines": 39, "strongest_line_cm-1": 845, "its_intensity_km_per_mol": 996, "total_intensity_km_per_mol": 5542, "highest_polar_longitudinal_frequency_cm-1": 999, "lines": [{"frequency_cm-1": 121, "symmetry": "Au", "relative_intensity": null, "raman_active": false, "kinetic_energy": "Ga 76%"}, {"frequency_cm-1": 122, "symmetry": "Ag", "relative_intensity": null, "raman_active": true, "kinetic_energy": "F 63%, Ga 31%"}, {"frequency_cm-1": 125, "symmetry": "B3g", "relative_intensity": null, "raman_active": true, "kinetic_energy": "Ga 73%, F 19%"}, {"frequency_cm-1": 126, "symmetry": "B1g", "relative_intensity": null, "raman_active": true, "kinetic_energy": "Ga 57%, F 40%"}, {"frequency_cm-1": 127, "symmetry": "B2u (∥ b)", "relative_intensity": 0, "raman_active": false, "kinetic_energy": "Ga 74%, F 17%"}, {"frequency_cm-1": 136, "symmetry": "Au", "relative_intensity": null, "raman_active": false, "kinetic_energy": "Ga 50%, F 40%"}, {"frequency_cm-1": 148, "symmetry": "B1u (∥ c)", "relative_intensity": 2, "raman_active": false, "kinetic_energy": "F 82%"}, {"frequency_cm-1": 163, "symmetry": "B1g", "relative_intensity": null, "raman_active": true, "kinetic_energy": "F 54%, Ga 44%"}, {"frequency_cm-1": 166, "symmetry": "Ag", "relative_intensity": null, "raman_active": true, "kinetic_energy": "Ga 58%, F 25%"}, {"frequency_cm-1": 168, "symmetry": "Au", "relative_intensity": null, "raman_active": false, "kinetic_energy": "F 57%, Ga 37%"}, {"frequency_cm-1": 170, "symmetry": "B3u (∥ a)", "relative_intensity": 0, "raman_active": false, "kinetic_energy": "Ga 49%, O 33%"}, {"frequency_cm-1": 175, "symmetry": "B3g", "relative_intensity": null, "raman_active": true, "kinetic_energy": "Ga 70%"}, {"frequency_cm-1": 178, "symmetry": "B2g", "relative_intensity": null, "raman_active": true, "kinetic_energy": "Ga 44%, F 30%, O 22%"}, {"frequency_cm-1": 187, "symmetry": "B1g", "relative_intensity": null, "raman_active": true, "kinetic_energy": "Ga 53%, F 37%"}, {"frequency_cm-1": 191, "symmetry": "B2u (∥ b)", "relative_intensity": 6, "raman_active": false, "kinetic_energy": "F 49%, Ga 43%"}, {"frequency_cm-1": 192, "symmetry": "B3g", "relative_intensity": null, "raman_active": true, "kinetic_energy": "F 53%, Ga 44%"}, {"frequency_cm-1": 194, "symmetry": "B2g", "relative_intensity": null, "raman_active": true, "kinetic_energy": "Ga 67%"}, {"frequency_cm-1": 196, "symmetry": "Au", "relative_intensity": null, "raman_active": false, "kinetic_energy": "Ga 57%, F 33%"}, {"frequency_cm-1": 204, "symmetry": "Ag", "relative_intensity": null, "raman_active": true, "kinetic_energy": "Ga 33%, F 33%, O 23%"}, {"frequency_cm-1": 206, "symmetry": "B1u (∥ c)", "relative_intensity": 0, "raman_active": false, "kinetic_energy": "Ga 81%"}, {"frequency_cm-1": 209, "symmetry": "B3u (∥ a)", "relative_intensity": 7, "raman_active": false, "kinetic_energy": "F 66%, Ga 20%"}, {"frequency_cm-1": 217, "symmetry": "B2g", "relative_intensity": null, "raman_active": true, "kinetic_energy": "F 48%, Ga 35%"}, {"frequency_cm-1": 224, "symmetry": "B2u (∥ b)", "relative_intensity": 1, "raman_active": false, "kinetic_energy": "Ga 50%, F 36%"}, {"frequency_cm-1": 227, "symmetry": "B1g", "relative_intensity": null, "raman_active": true, "kinetic_energy": "Ga 53%, O 19%, F 17%"}, {"frequency_cm-1": 240, "symmetry": "Ag", "relative_intensity": null, "raman_active": true, "kinetic_energy": "O 43%, Ga 27%, F 20%"}, {"frequency_cm-1": 242, "symmetry": "B3u (∥ a)", "relative_intensity": 13, "raman_active": false, "kinetic_energy": "F 49%, Ga 31%, O 18%"}, {"frequency_cm-1": 248, "symmetry": "Au", "relative_intensity": null, "raman_active": false, "kinetic_energy": "O 46%, F 27%, Si 16%"}, {"frequency_cm-1": 258, "symmetry": "B3g", "relative_intensity": null, "raman_active": true, "kinetic_energy": "F 54%, Ga 35%"}, {"frequency_cm-1": 261, "symmetry": "B1u (∥ c)", "relative_intensity": 2, "raman_active": false, "kinetic_energy": "Ga 39%, F 34%, O 19%"}, {"frequency_cm-1": 268, "symmetry": "B2g", "relative_intensity": null, "raman_active": true, "kinetic_energy": "O 53%, F 22%"}, {"frequency_cm-1": 276, "symmetry": "B1u (∥ c)", "relative_intensity": 3, "raman_active": false, "kinetic_energy": "O 64%, F 29%", "motion": "turns SiO₄ groups"}, {"frequency_cm-1": 285, "symmetry": "B3g", "relative_intensity": null, "raman_active": true, "kinetic_energy": "O 60%, Si 17%"}, {"frequency_cm-1": 286, "symmetry": "B1g", "relative_intensity": null, "raman_active": true, "kinetic_energy": "O 48%, Ga 40%"}, {"frequency_cm-1": 288, "symmetry": "Ag", "relative_intensity": null, "raman_active": true, "kinetic_energy": "O 45%, F 27%, Ga 19%"}, {"frequency_cm-1": 291, "symmetry": "B2g", "relative_intensity": null, "raman_active": true, "kinetic_energy": "O 41%, Ga 34%"}, {"frequency_cm-1": 304, "symmetry": "B2u (∥ b)", "relative_intensity": 19, "raman_active": false, "kinetic_energy": "O 52%, Ga 20%, F 16%"}, {"frequency_cm-1": 308, "symmetry": "B3u (∥ a)", "relative_intensity": 17, "raman_active": false, "kinetic_energy": "O 61%, Ga 28%"}, {"frequency_cm-1": 311, "symmetry": "Ag", "relative_intensity": null, "raman_active": true, "kinetic_energy": "Ga 52%, O 42%"}, {"frequency_cm-1": 312, "symmetry": "B2g", "relative_intensity": null, "raman_active": true, "kinetic_energy": "O 47%, F 43%"}, {"frequency_cm-1": 317, "symmetry": "B1u (∥ c)", "relative_intensity": 40, "raman_active": false, "kinetic_energy": "O 55%, Ga 27%", "motion": "shifts SiO₄ groups"}, {"frequency_cm-1": 320, "symmetry": "B3u (∥ a)", "relative_intensity": 7, "raman_active": false, "kinetic_energy": "O 48%, Ga 44%"}, {"frequency_cm-1": 336, "symmetry": "B1u (∥ c)", "relative_intensity": 2, "raman_active": false, "kinetic_energy": "O 46%, Ga 28%, F 20%"}, {"frequency_cm-1": 341, "symmetry": "B1g", "relative_intensity": null, "raman_active": true, "kinetic_energy": "F 50%, Ga 27%"}, {"frequency_cm-1": 342, "symmetry": "B2u (∥ b)", "relative_intensity": 25, "raman_active": false, "kinetic_energy": "F 59%, Ga 33%"}, {"frequency_cm-1": 352, "symmetry": "B3g", "relative_intensity": null, "raman_active": true, "kinetic_energy": "F 50%, Ga 40%"}, {"frequency_cm-1": 356, "symmetry": "Ag", "relative_intensity": null, "raman_active": true, "kinetic_energy": "O 67%"}, {"frequency_cm-1": 359, "symmetry": "Au", "relative_intensity": null, "raman_active": false, "kinetic_energy": "O 40%, F 38%, Ga 23%"}, {"frequency_cm-1": 373, "symmetry": "B2g", "relative_intensity": null, "raman_active": true, "kinetic_energy": "Ga 54%, O 38%"}, {"frequency_cm-1": 375, "symmetry": "B3u (∥ a)", "relative_intensity": 8, "raman_active": false, "kinetic_energy": "O 59%, Si 19%"}, {"frequency_cm-1": 376, "symmetry": "Ag", "relative_intensity": null, "raman_active": true, "kinetic_energy": "Ga 47%, O 27%, F 24%"}, {"frequency_cm-1": 381, "symmetry": "Au", "relative_intensity": null, "raman_active": false, "kinetic_energy": "O 55%, Ga 23%", "motion": "stretches Ga–O"}, {"frequency_cm-1": 390, "symmetry": "B3g", "relative_intensity": null, "raman_active": true, "kinetic_energy": "O 86%", "motion": "turns SiO₄ groups"}, {"frequency_cm-1": 392, "symmetry": "B2g", "relative_intensity": null, "raman_active": true, "kinetic_energy": "O 29%, F 28%, Ga 23%"}, {"frequency_cm-1": 399, "symmetry": "B2u (∥ b)", "relative_intensity": 6, "raman_active": false, "kinetic_energy": "O 73%", "motion": "turns SiO₄ groups"}, {"frequency_cm-1": 401, "symmetry": "B1u (∥ c)", "relative_intensity": 7, "raman_active": false, "kinetic_energy": "Ga 39%, O 29%, Si 25%"}, {"frequency_cm-1": 405, "symmetry": "B3u (∥ a)", "relative_intensity": 0, "raman_active": false, "kinetic_energy": "F 52%, Ga 30%, O 16%"}, {"frequency_cm-1": 424, "symmetry": "B1g", "relative_intensity": null, "raman_active": true, "kinetic_energy": "O 67%, Si 23%"}, {"frequency_cm-1": 426, "symmetry": "B3g", "relative_intensity": null, "raman_active": true, "kinetic_energy": "O 68%, Si 21%", "motion": "stretches Ga–O"}, {"frequency_cm-1": 429, "symmetry": "Au", "relative_intensity": null, "raman_active": false, "kinetic_energy": "O 84%", "motion": "turns SiO₄ groups"}, {"frequency_cm-1": 432, "symmetry": "Ag", "relative_intensity": null, "raman_active": true, "kinetic_energy": "O 72%", "motion": "bends SiO₄ groups"}, {"frequency_cm-1": 444, "symmetry": "B3u (∥ a)", "relative_intensity": 0, "raman_active": false, "kinetic_energy": "O 74%", "motion": "bends SiO₄ groups"}, {"frequency_cm-1": 444, "symmetry": "B1u (∥ c)", "relative_intensity": 0, "raman_active": false, "kinetic_energy": "O 69%, F 20%", "motion": "bends SiO₄ groups"}, {"frequency_cm-1": 446, "symmetry": "B2u (∥ b)", "relative_intensity": 0, "raman_active": false, "kinetic_energy": "O 71%", "motion": "turns SiO₄ groups"}, {"frequency_cm-1": 452, "symmetry": "B2g", "relative_intensity": null, "raman_active": true, "kinetic_energy": "O 78%", "motion": "bends SiO₄ groups"}, {"frequency_cm-1": 460, "symmetry": "B1g", "relative_intensity": null, "raman_active": true, "kinetic_energy": "O 70%, F 28%", "motion": "stretches Ga–O and Ga–F"}, {"frequency_cm-1": 482, "symmetry": "B1g", "relative_intensity": null, "raman_active": true, "kinetic_energy": "O 88%", "motion": "turns SiO₄ groups"}, {"frequency_cm-1": 483, "symmetry": "B1u (∥ c)", "relative_intensity": 17, "raman_active": false, "kinetic_energy": "O 53%, Si 36%", "motion": "bends SiO₄ groups"}, {"frequency_cm-1": 492, "symmetry": "B3u (∥ a)", "relative_intensity": 2, "raman_active": false, "kinetic_energy": "O 48%, Si 36%", "motion": "bends SiO₄ groups"}, {"frequency_cm-1": 497, "symmetry": "Ag", "relative_intensity": null, "raman_active": true, "kinetic_energy": "O 52%, Si 38%", "motion": "bends SiO₄ groups"}, {"frequency_cm-1": 515, "symmetry": "B2g", "relative_intensity": null, "raman_active": true, "kinetic_energy": "O 52%, Si 38%", "motion": "bends SiO₄ groups"}, {"frequency_cm-1": 516, "symmetry": "B2u (∥ b)", "relative_intensity": 4, "raman_active": false, "kinetic_energy": "O 82%", "motion": "bends SiO₄ groups"}, {"frequency_cm-1": 522, "symmetry": "Au", "relative_intensity": null, "raman_active": false, "kinetic_energy": "F 50%, O 37%", "motion": "stretches Ga–F"}, {"frequency_cm-1": 534, "symmetry": "B3g", "relative_intensity": null, "raman_active": true, "kinetic_energy": "O 85%", "motion": "bends SiO₄ groups"}, {"frequency_cm-1": 544, "symmetry": "B1g", "relative_intensity": null, "raman_active": true, "kinetic_energy": "F 59%, O 36%", "motion": "stretches Ga–F"}, {"frequency_cm-1": 544, "symmetry": "Ag", "relative_intensity": null, "raman_active": true, "kinetic_energy": "F 75%, O 18%", "motion": "stretches Ga–F"}, {"frequency_cm-1": 545, "symmetry": "B1u (∥ c)", "relative_intensity": 4, "raman_active": false, "kinetic_energy": "F 63%, O 19%", "motion": "stretches Ga–F"}, {"frequency_cm-1": 554, "symmetry": "B3u (∥ a)", "relative_intensity": 31, "raman_active": false, "kinetic_energy": "O 51%, F 33%", "motion": "bends SiO₄ groups"}, {"frequency_cm-1": 564, "symmetry": "B2g", "relative_intensity": null, "raman_active": true, "kinetic_energy": "O 66%, F 22%", "motion": "bends SiO₄ groups"}, {"frequency_cm-1": 571, "symmetry": "Au", "relative_intensity": null, "raman_active": false, "kinetic_energy": "O 68%, F 23%", "motion": "stretches Ga–O"}, {"frequency_cm-1": 574, "symmetry": "B2u (∥ b)", "relative_intensity": 30, "raman_active": false, "kinetic_energy": "O 73%", "motion": "bends SiO₄ groups"}, {"frequency_cm-1": 583, "symmetry": "Ag", "relative_intensity": null, "raman_active": true, "kinetic_energy": "O 71%, Si 24%", "motion": "bends SiO₄ groups"}, {"frequency_cm-1": 600, "symmetry": "B3g", "relative_intensity": null, "raman_active": true, "kinetic_energy": "O 58%, F 26%, Si 15%", "motion": "bends SiO₄ groups"}, {"frequency_cm-1": 613, "symmetry": "Au", "relative_intensity": null, "raman_active": false, "kinetic_energy": "O 78%", "motion": "bends SiO₄ groups"}, {"frequency_cm-1": 626, "symmetry": "B2g", "relative_intensity": null, "raman_active": true, "kinetic_energy": "F 64%, O 23%", "motion": "stretches Ga–F"}, {"frequency_cm-1": 627, "symmetry": "B3g", "relative_intensity": null, "raman_active": true, "kinetic_energy": "F 53%, O 39%", "motion": "stretches Ga–F"}, {"frequency_cm-1": 630, "symmetry": "B1u (∥ c)", "relative_intensity": 3, "raman_active": false, "kinetic_energy": "O 82%", "motion": "bends SiO₄ groups"}, {"frequency_cm-1": 635, "symmetry": "B2u (∥ b)", "relative_intensity": 0, "raman_active": false, "kinetic_energy": "F 62%, O 33%", "motion": "stretches Ga–F"}, {"frequency_cm-1": 638, "symmetry": "B3u (∥ a)", "relative_intensity": 1, "raman_active": false, "kinetic_energy": "F 51%, O 33%", "motion": "stretches Ga–F"}, {"frequency_cm-1": 646, "symmetry": "B1g", "relative_intensity": null, "raman_active": true, "kinetic_energy": "O 81%", "motion": "bends SiO₄ groups"}, {"frequency_cm-1": 830, "symmetry": "Ag", "relative_intensity": null, "raman_active": true, "kinetic_energy": "O 62%, Si 37%", "motion": "stretches Si–O antisymmetrically"}, {"frequency_cm-1": 830, "symmetry": "B2u (∥ b)", "relative_intensity": 90, "raman_active": false, "kinetic_energy": "O 59%, Si 41%", "motion": "stretches Si–O antisymmetrically"}, {"frequency_cm-1": 831, "symmetry": "Au", "relative_intensity": null, "raman_active": false, "kinetic_energy": "O 59%, Si 41%", "motion": "stretches Si–O antisymmetrically"}, {"frequency_cm-1": 831, "symmetry": "B3u (∥ a)", "relative_intensity": 81, "raman_active": false, "kinetic_energy": "O 63%, Si 37%", "motion": "stretches Si–O antisymmetrically"}, {"frequency_cm-1": 845, "symmetry": "B1u (∥ c)", "relative_intensity": 100, "raman_active": false, "kinetic_energy": "O 57%, Si 42%", "motion": "stretches Si–O antisymmetrically"}, {"frequency_cm-1": 860, "symmetry": "B1u (∥ c)", "relative_intensity": 0, "raman_active": false, "kinetic_energy": "O 97%", "motion": "stretches Si–O symmetrically"}, {"frequency_cm-1": 867, "symmetry": "B2g", "relative_intensity": null, "raman_active": true, "kinetic_energy": "O 74%, Si 24%", "motion": "stretches Si–O antisymmetrically"}, {"frequency_cm-1": 870, "symmetry": "B3u (∥ a)", "relative_intensity": 17, "raman_active": false, "kinetic_energy": "O 81%, Si 15%", "motion": "stretches Si–O"}, {"frequency_cm-1": 884, "symmetry": "B2g", "relative_intensity": null, "raman_active": true, "kinetic_energy": "O 89%", "motion": "stretches Si–O"}, {"frequency_cm-1": 893, "symmetry": "Ag", "relative_intensity": null, "raman_active": true, "kinetic_energy": "O 69%, Si 31%", "motion": "stretches Si–O antisymmetrically"}, {"frequency_cm-1": 898, "symmetry": "Ag", "relative_intensity": null, "raman_active": true, "kinetic_energy": "O 97%", "motion": "stretches Si–O"}, {"frequency_cm-1": 902, "symmetry": "B3u (∥ a)", "relative_intensity": 2, "raman_active": false, "kinetic_energy": "O 78%, Si 20%", "motion": "stretches Si–O"}, {"frequency_cm-1": 937, "symmetry": "B3g", "relative_intensity": null, "raman_active": true, "kinetic_energy": "O 63%, Si 34%", "motion": "stretches Si–O antisymmetrically"}, {"frequency_cm-1": 958, "symmetry": "B1u (∥ c)", "relative_intensity": 6, "raman_active": false, "kinetic_energy": "O 64%, Si 35%", "motion": "stretches Si–O antisymmetrically"}, {"frequency_cm-1": 959, "symmetry": "B1g", "relative_intensity": null, "raman_active": true, "kinetic_energy": "O 62%, Si 37%", "motion": "stretches Si–O antisymmetrically"}, {"frequency_cm-1": 975, "symmetry": "B2g", "relative_intensity": null, "raman_active": true, "kinetic_energy": "O 62%, Si 34%", "motion": "stretches Si–O antisymmetrically"}]}, "ground_state": {"method": "r²SCAN", "program": "dft", "energy_above_hull_meV_per_atom": 0, "magnetic_order": "none"}, "notes_on_the_results": {"notes": ["The second strongest line, at 830 cm⁻¹, is 90% as strong as the strongest, so a small error could make them change places.", "The Born charges, as means over directions and each element's atoms, are 3.26 for Ga, 3.43 for Si, −1.89 for O and −1.19 for F. A line's dipole needn't follow from the mean Born charges, since their principal values run from −2.82 to −1.15 for O and from −1.82 to −0.81 for F."]}, "run_times": {"this_property": ["r²SCAN DFPT Γ-point phonons, permittivity and Born charges with their ground state (36 atoms, 24 k-points, further k-points of its own for the field's response): 1.9 min on 16 vCPUs (Intel Xeon)."]}}